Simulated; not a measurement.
{"title": "Ordered monolayers of R–COOH (R = undecyl) on bare Au(111)", "method": "Plane-wave PAW DFT in VASP 6.6.1, at 0 K with no vibrations. rev-vdW-DF2 relaxed the structures, and r²SCAN+rVV10, optB88-vdW and BEEF-vdW are single points on those. The three vdW-DFs use VASP's recommended PAW datasets at 500 eV, and r²SCAN+rVV10 harder ones at 600 eV. The single points have real-space projectors, a dipole correction and on a metal a finer mesh of k-points than the relaxations. Smearing is Gaussian, of 0.15 eV on a metal and otherwise 0.03, and energies are extrapolated to none. At each density, rigid molecules with extended chains were packed from random starts, the learned potential PET-MAD-S with D3 relaxed and varied the best of those, and DFT relaxed the lowest few. The free molecule is the lowest of up to four conformers, with its chain extended.", "known_errors": "This kind of calculation missed our marks against measured monolayers, each of which was compared at its measured density, or else at the one with the lowest energy per molecule. For 33 layers the change of work function was off by 0.5 to 0.6 eV (69 to 87%, by the functional), mostly too negative, which is about as poor as guessing one value. Only 8 of those were measured from a clean face, and there rev-vdW-DF2 was off by 0.4 eV (56%). The tilts of 22 were off by 23° (109%), mostly too large. The thicknesses of 13 were off by 18%, and the densities of 18 by 19%, both mostly too small. The energies are unchecked. A second, harder search of 55 random layers found a packing over 0.1 eV lower for 3 of them, by up to 0.3 eV (16%). It moved their changes of work function, which depend strongly on the packing, by about 0.14 eV (12%) on average, and by up to 1.6 eV. Finer k-points moved 16 layers' energies by at most 0.02 eV (0.3% on average). The layer is a perfect crystal with at most three molecules in its cell, on a flat face. So small a cell can space the heads unevenly, which overstates a layer's crowding. A real layer has disordered chains, domains and pinholes, and may rebuild the face, as thiolates do on Cu, Ag and Au by binding adatoms. The search started from the stated form of the head, with acidic protons free to move, so another form may be lower. No barrier to forming the layer, or to its falling apart, was calculated. The energies leave out the entropy that a gas loses on binding, and any solvent, so they don't by themselves say which density forms. ", "face": {"name": "bare Au(111)", "made": "The slab was cut from the bulk crystal, with 4 atomic layers. The lowest 2 are held at the bulk's places. It keeps the lattice constants of r²SCAN+rVV10, and was relaxed again in each layer's own cell.", "caveat": "The slab lacks the real face's herringbone reconstruction."}, "molecule": {"formula": "C₁₂H₂₄O₂", "smiles": "OC(=O)CCCCCCCCCCC", "R": "undecyl"}, "equation": "R–COOH → RCOO* + ½ H₂", "notation": "* marks what is on the face, and a negative energy is downhill from the clean face and the gas. A tilt is from the face's normal, and the thickness runs from the clean face's highest atom to each molecule's highest, both other than H, and is averaged over the cell's molecules. The change of work function is that of the vacuum level over the face, against that under the slab.", "layers": [{"molecules_per_nm²": 5.49, "area_per_molecule_Å²": 18.2, "molecules_in_the_cell": 2, "k_points": "6×9", "energy_of_the_equation_per_molecule_eV": {"rev-vdW-DF2": -0.64, "r²SCAN+rVV10": -0.78, "optB88-vdW": -1.11, "BEEF-vdW": 0.1}, "energy_per_area_in_rev-vdW-DF2_eV_per_nm²": -3.5, "change_of_work_function_eV": {"rev-vdW-DF2": -0.95, "r²SCAN+rVV10": -0.79, "optB88-vdW": -0.88, "BEEF-vdW": -0.67}, "work_function_of_the_clean_slab_eV": {"rev-vdW-DF2": 5.47, "r²SCAN+rVV10": 5.28, "optB88-vdW": 5.49, "BEEF-vdW": 5.37}, "tilt_of_each_tail_degrees": [29, 29], "thickness_Å": 15.3, "gauche_bonds_within_the_cell's_tails": 0, "each_molecule's_bonds_to_the_face_Å": ["O–Au 2.19, O–Au 2.22", "O–Au 2.23, O–Au 2.26"], "packings_relaxed_with_the_potential": 80, "DFT's_other_packings_above_it_eV_per_molecule": [0.06, 0.06]}, {"molecules_per_nm²": 4.58, "area_per_molecule_Å²": 21.8, "molecules_in_the_cell": 1, "k_points": "9×9", "energy_of_the_equation_per_molecule_eV": {"rev-vdW-DF2": -0.59, "r²SCAN+rVV10": -0.66, "optB88-vdW": -1.04, "BEEF-vdW": -0.19}, "energy_per_area_in_rev-vdW-DF2_eV_per_nm²": -2.7, "change_of_work_function_eV": {"rev-vdW-DF2": -0.82, "r²SCAN+rVV10": -0.68, "optB88-vdW": -0.76, "BEEF-vdW": -0.54}, "work_function_of_the_clean_slab_eV": {"rev-vdW-DF2": 5.44, "r²SCAN+rVV10": 5.25, "optB88-vdW": 5.46, "BEEF-vdW": 5.34}, "tilt_of_each_tail_degrees": [37], "thickness_Å": 14.4, "gauche_bonds_within_the_cell's_tails": 0, "each_molecule's_bonds_to_the_face_Å": ["O–Au 2.22, O–Au 2.26"], "packings_relaxed_with_the_potential": 63, "DFT's_other_packings_above_it_eV_per_molecule": [0.0, 0.08]}, {"molecules_per_nm²": 3.92, "area_per_molecule_Å²": 25.5, "molecules_in_the_cell": 2, "k_points": "6×6", "energy_of_the_equation_per_molecule_eV": {"rev-vdW-DF2": -0.55, "r²SCAN+rVV10": -0.67, "optB88-vdW": -0.98, "BEEF-vdW": 0.06}, "energy_per_area_in_rev-vdW-DF2_eV_per_nm²": -2.2, "change_of_work_function_eV": {"rev-vdW-DF2": -0.67, "r²SCAN+rVV10": -0.55, "optB88-vdW": -0.6, "BEEF-vdW": -0.44}, "work_function_of_the_clean_slab_eV": {"rev-vdW-DF2": 5.49, "r²SCAN+rVV10": 5.3, "optB88-vdW": 5.5, "BEEF-vdW": 5.39}, "tilt_of_each_tail_degrees": [50, 50], "thickness_Å": 12.5, "gauche_bonds_within_the_cell's_tails": 0, "each_molecule's_bonds_to_the_face_Å": ["O–Au 2.24, O–Au 2.28", "O–Au 2.18, O–Au 2.28"], "packings_relaxed_with_the_potential": 80, "DFT's_other_packings_above_it_eV_per_molecule": [0.08, 0.1]}], "between_the_densities": {"molecules_per_nm²_with_the_lowest_energy_per_molecule": {"rev-vdW-DF2": 5.49, "r²SCAN+rVV10": 5.49, "optB88-vdW": 5.49, "BEEF-vdW": 4.58}, "one_density_is_within_0.05_eV_of_the_lowest_in_every_method": false, "energy_of_each_added_molecule_eV": {"from 3.92 to 4.58 per nm²": {"rev-vdW-DF2": -0.8, "r²SCAN+rVV10": -0.6, "optB88-vdW": -1.4, "BEEF-vdW": -1.7}, "from 4.58 to 5.49 per nm²": {"rev-vdW-DF2": -0.9, "r²SCAN+rVV10": -1.4, "optB88-vdW": -1.5, "BEEF-vdW": 1.6}}, "note": "An added molecule's energy is a small difference between two layers, which magnifies their errors several times."}, "structure_of_one_layer": {"molecules_per_nm²": 4.58, "cell_Å": [[-0.0, 5.022, 0.0], [-4.349, -2.511, 0.0], [0.0, 0.0, 42.0]], "atoms_Å": ["Au -2.90 1.67 1.00 held", "Au -1.45 0.84 3.37 held", "Au 0.03 0.00 5.77", "Au -2.90 1.70 8.18", "Au -1.45 -0.84 1.00 held", "Au 0.00 3.35 3.37 held", "Au -2.92 0.01 5.77", "Au -1.45 -0.83 8.07", "Au 0.00 1.67 1.00 held", "Au -2.90 -1.67 3.37 held", "Au -1.45 2.49 5.74", "Au -0.00 1.70 8.13", "O -0.28 1.55 10.32", "C -1.40 1.42 10.90", "O -2.57 1.53 10.40", "C -1.33 1.02 12.38", "C -0.02 1.39 13.06", "C 0.12 0.78 14.46", "C 1.44 1.15 15.13", "C 1.63 0.50 16.50", "C 2.95 0.88 17.17", "C 3.16 0.21 18.53", "C 4.49 0.60 19.19", "C 4.71 -0.05 20.55", "C 6.04 0.35 21.20", "C 6.26 -0.28 22.57", "H -1.47 -0.08 12.38", "H -2.21 1.44 12.90", "H 0.07 2.49 13.12", "H 0.81 1.04 12.42", "H -0.73 1.10 15.10", "H 0.03 -0.32 14.38", "H 2.28 0.85 14.47", "H 1.51 2.25 15.23", "H 1.58 -0.61 16.40", "H 0.79 0.78 17.16", "H 3.79 0.61 16.49", "H 3.00 1.98 17.28", "H 2.33 0.48 19.20", "H 3.12 -0.89 18.41", "H 4.53 1.70 19.29", "H 5.33 0.33 18.51", "H 4.67 -1.15 20.45", "H 3.88 0.23 21.23", "H 6.08 1.46 21.28", "H 6.87 0.07 20.52", "H 6.24 -1.38 22.51", "H 7.23 0.02 23.00", "H 5.47 0.03 23.28"]}, "run_times": ["rev-vdW-DF2 relaxation of a molecule in VASP, with the learned potential PET-MAD-S choosing the steps, 2 runs (38 atoms): 547 to 549 s each on 32 vCPUs (AMD EPYC).", "single points of a molecule in VASP, in rev-vdW-DF2, optB88-vdW, BEEF-vdW (38 atoms): 533 s on 32 vCPUs (AMD EPYC).", "single points of a molecule in VASP, in r²SCAN+rVV10 (38 atoms): 637 s on 32 vCPUs (AMD EPYC).", "rev-vdW-DF2 relaxation of a molecule in VASP, with the learned potential PET-MAD-S choosing the steps (2 atoms): 160 s on 8 vCPUs (AMD EPYC).", "single points of a molecule in VASP, in rev-vdW-DF2, optB88-vdW, BEEF-vdW (2 atoms): 206 s on 8 vCPUs (AMD EPYC).", "single points of a molecule in VASP, in r²SCAN+rVV10 (2 atoms): 183 s on 8 vCPUs (AMD EPYC).", "search over packings with the learned potential PET-MAD-S and D3, 2 runs (94 to 102 atoms): 411 to 889 s each on 32 vCPUs (AMD EPYC).", "rev-vdW-DF2 relaxation in VASP, with the learned potential PET-MAD-S choosing the steps, 6 runs (94 to 102 atoms): 938 to 3,198 s each on 32 vCPUs (AMD EPYC, Intel Xeon).", "rev-vdW-DF2 relaxation in VASP, with the learned potential PET-MAD-S choosing the steps, 10 runs (12 to 49 atoms): 325 to 1,769 s each on 16 vCPUs (AMD EPYC, Intel Xeon).", "single points in VASP, in rev-vdW-DF2, optB88-vdW, BEEF-vdW, 3 runs (94 to 102 atoms): 1,979 to 2,453 s each on 32 vCPUs (AMD EPYC).", "single points in VASP, in r²SCAN+rVV10, 6 runs (12 to 102 atoms): 1,456 to 6,901 s each on 32 vCPUs (AMD EPYC, Intel Xeon).", "single points in VASP, in rev-vdW-DF2, with spin, 2 runs (94 to 102 atoms): 621 to 1,408 s each on 32 vCPUs (AMD EPYC, Intel Xeon).", "single points in VASP, in rev-vdW-DF2, optB88-vdW, BEEF-vdW, 5 runs (12 to 49 atoms): 998 to 2,439 s each on 16 vCPUs (AMD EPYC, Intel Xeon).", "search over packings with the learned potential PET-MAD-S and D3 (49 atoms): 212 s on 16 vCPUs (AMD EPYC).", "single points in VASP, in rev-vdW-DF2, with spin (49 atoms): 565 s on 16 vCPUs (AMD EPYC)."]}